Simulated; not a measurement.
{"property": "local vibrational modes of a defect", "host": "polar orthorhombic HfO₂", "formula": "HfO2", "defect": "Ti on a site of Hf paired with an interstitial H", "symbol": "Ti_Hf–H_i", "charge": "-2", "space_group_of_the_host": "Pca2_1", "series": ["Local modes of an interstitial H paired with another defect, in polar orthorhombic HfO₂", "Local modes of Ti_Hf–H_i in polar orthorhombic HfO₂, by charge", "Local modes of Ti_Hf–H_i(-2) across hosts"], "method": "Every value is calculated by DFT, and not measured, in the plane-wave PAW program VASP 6.6.1, and is in the meta-GGA r²SCAN unless it's under another method's name. The cell has 96 sites, on the lattice of r²SCAN in our DFT code, with one mean-value k-point, a cutoff of 500 eV and the PAW files H_GW, Hf_sv_GW, O_GW_new and Ti_sv_GW. Its charge has a uniform background, and its forces no correction for that. Each run began with a rough one in PBEsol, from neutral atoms, whose mismatch in charge can set off a BRMIX warning there. The form and spin that it starts from were the lowest at this charge in HSE06, in a search of many sites, shapes and spins in our DFT code, on an earlier build, in which this charge is stable for some Fermi levels. That leaves out states whose carrier spreads into the host's bands. Such a search misses a lower form in about 4% of cases. r²SCAN relaxed that start, and moved the light atom (H#1) by ±0.02 Å along three axes. The other force constants began as the perfect supercell's in r²SCAN, with guessed springs for new bonds. Those that a local mode needs were then calculated, by further moves along it, until at least 95% of it lay along calculated moves. That analysis is by our own code. To compare methods, the screened hybrid HSE06 and the GGAs PBEsol and RPBE were each set to relax the defect in that cell, and to move it there along the highest of those modes, up to three (only the highest of a degenerate set), allowing for a small change in their shape. All keep that one lattice. Each method's own would change its values. There is no dispersion term, spin–orbit coupling, temperature or zero-point expansion of the lattice.", "lab_check": "For modes of H, r²SCAN passed a check against 43 measured lines, mostly stretches, in Si, Ge, III–V and II–VI compounds and oxides. Taking the anharmonic fundamental where one is given, it was 3.3% off on average and 12% at worst, and its changes between defects in one host were 15% off, with the right sign in all 61 that were over 3%. Ten of those stretches have only a harmonic value, which was 5% too high on average. With the same anharmonic shifts, HSE06 was about 4% off (mostly too high), PBEsol 6% (mostly too low) and RPBE 3%. Over both H and heavier atoms, 45 isotope shifts were 4.6% off. Most of the measured lines were read in abstracts, reviews and tables, and no mode in a gap of the host's bands was among them.", "known_error": "In 95 defects in oxides, nitrides and other crystals with wide gaps, a cell of about twice this size changed local modes by 0.5% on average and 2.6% at most, but for one that relaxed otherwise. A 2×2×2 k-mesh changed those of about 120 defects by 0.2% on average and 3% at most. Harder PAW files at 950 eV changed 115 defects' modes by 0.5% on average and 7% at most. Moving every atom changed three defects' by at most 0.2%. A mode near a band's edge can count as local in one cell and not in another, and one can be missed if it's weakly localised, above all in a gap, or if it lies mostly on a displaced neighbour. Under 1,000 cm⁻¹ HSE06's values, which come from its forces, are now and then rough. ", "definitions": "A local mode here lies outside the perfect crystal's phonon bands (over 1% above their top, or in a gap and 2.5% clear of them), and has at least 30% of its kinetic energy on the light atoms and their neighbours. The defect's other atoms may have modes of their own, which are given apart, and only where they were calculated and lie over 2% above the bands. The point group is that of the atoms within about 3 Å of the defect, to 0.05 Å. Modes that it makes degenerate are given as one, at their mean, since the cell's shape and its k-points can split them, and can lower the point group too. Wavenumbers are harmonic unless they're called anharmonic, and are for each element's commonest isotope. Whether a mode shows in infrared absorption or Raman scattering isn't calculated. A light atom's force constants and own wavenumbers are with every other atom held, along its three principal axes, and aren't lines of a spectrum. Its quartiles are those of the wavenumbers among which its kinetic energy along that axis is shared once all atoms move. Inside the host's bands these are rough, since they rest mostly on the perfect crystal's force constants, and are no sharp lines. A small v is a vacancy.", "structure_in_r²SCAN": {"shape": "One H lies between the sites, with 2 Hf at 1.94 to 1.96 Å and 4 O at 2.12 to 2.29 Å. One Ti lies on a 7-fold site of Hf, with 7 O at 2.08 to 2.46 Å and 1 H at 2.61 Å. Those two atoms are 2.61 Å apart. Of the host's other atoms, these have drawn together: Hf–O from 3.25 to 2.48 Å.", "point_group": "C1", "atoms_Å": {"H#1": "0.000 0.000 0.000", "Hf#2": "0.181 0.179 1.928", "Hf#3": "-1.905 0.099 -0.434", "O#4": "-0.556 -1.212 -1.648", "O#5": "-0.953 1.744 0.822", "O#6": "-1.615 -0.800 1.414", "O#7": "1.810 1.190 0.751", "O#8": "1.062 -1.588 1.346", "Hf#9": "0.528 2.459 -0.509", "Ti#10": "0.560 -2.508 -0.452"}, "largest_force_left_eV/Å": 0.008}, "electrons_in_r²SCAN": {"net_spin_μB": 1, "moments_in_the_atoms'_spheres_μB": {"Ti#10": 0.84}, "least_gap_within_one_spin_at_the_k_point_eV": 0.96, "energies_of_other_net_spins_above_it_unrelaxed_eV": {"3 μB": 3.73}}, "top_of_the_host's_phonon_bands_in_r²SCAN": "786 cm⁻¹, from the force constants of a perfect cell of 144 sites. Those lack the long-range field of the longest longitudinal optical waves, which may lie higher, or in a gap. Without that field a gap among the optical bands can also close, and a mode in it then isn't listed.", "local_modes": [{"r²SCAN_wavenumber_cm⁻¹": 1580, "degeneracy": 1, "lies": "101% above the host's phonon bands", "shares_of_its_kinetic_energy": {"H#1": 0.98}, "moves_for_a_longest_of_1": {"H#1": "0.33 0.31 0.89"}, "changes_of_bonds_with_those_moves": {"H#1–Hf#2": -0.95, "H#1–Hf#3": 0.5, "H#1–O#4": 0.98, "H#1–O#5": -0.46, "H#1–O#6": -0.21, "H#1–O#7": -0.72, "H#1–O#8": -0.46, "H#1–Hf#9": -0.19}, "isotopes_in_r²SCAN": [{"change": "D in place of H at H#1", "wavenumber_cm⁻¹": 1128, "shift_cm⁻¹": -452.2, "ratio_of_H's_to_D's": 1.401}], "by_method_cm⁻¹": {"r²SCAN": 1580, "HSE06": 1576, "PBEsol": 1524, "RPBE": 1573}, "methods'_range_as_%_of_their_mean": 3.6}, {"r²SCAN_wavenumber_cm⁻¹": 1401, "degeneracy": 1, "lies": "78% above the host's phonon bands", "shares_of_its_kinetic_energy": {"H#1": 0.97}, "moves_for_a_longest_of_1": {"H#1": "0.92 -0.30 -0.23"}, "changes_of_bonds_with_those_moves": {"H#1–Hf#2": 0.17, "H#1–Hf#3": 0.87, "H#1–O#4": -0.12, "H#1–O#5": 0.77, "H#1–O#6": 0.7, "H#1–O#7": -0.51, "H#1–O#8": -0.51}, "isotopes_in_r²SCAN": [{"change": "D in place of H at H#1", "wavenumber_cm⁻¹": 1006, "shift_cm⁻¹": -395.3, "ratio_of_H's_to_D's": 1.393}], "by_method_cm⁻¹": {"r²SCAN": 1401, "HSE06": 1405, "PBEsol": 1349, "RPBE": 1374}, "methods'_range_as_%_of_their_mean": 4.0}, {"r²SCAN_wavenumber_cm⁻¹": 1113, "degeneracy": 1, "lies": "42% above the host's phonon bands", "shares_of_its_kinetic_energy": {"H#1": 0.9, "O#5": 0.04, "O#6": 0.03}, "moves_for_a_longest_of_1": {"H#1": "-0.20 -0.90 0.39", "O#5": "-0.03 0.02 0.04"}, "changes_of_bonds_with_those_moves": {"H#1–Hf#2": -0.29, "H#1–O#4": -0.27, "H#1–O#5": 0.54, "H#1–O#6": -0.74, "H#1–O#7": 0.52, "H#1–O#8": -0.77, "H#1–Hf#9": 0.98}, "isotopes_in_r²SCAN": [{"change": "D in place of H at H#1", "wavenumber_cm⁻¹": 843, "shift_cm⁻¹": -270.3, "ratio_of_H's_to_D's": 1.321}], "by_method_cm⁻¹": {"r²SCAN": 1113, "HSE06": 1119, "PBEsol": 1047, "RPBE": 1067}, "methods'_range_as_%_of_their_mean": 6.6}], "light_atoms_in_r²SCAN": [{"atom": "H#1", "neighbours_Å": {"Hf#2": 1.944, "Hf#3": 1.956, "O#4": 2.12, "O#5": 2.151, "O#6": 2.291, "O#7": 2.292, "O#8": 2.337, "Hf#9": 2.566}, "principal_axes": [{"axis": "-0.32 -0.31 -0.89", "force_constant_eV/Å²": 9.11, "own_wavenumber_cm⁻¹": 1568, "quartiles_cm⁻¹": [1580, 1580, 1580]}, {"axis": "0.93 -0.29 -0.24", "force_constant_eV/Å²": 7.12, "own_wavenumber_cm⁻¹": 1386, "quartiles_cm⁻¹": [1400, 1400, 1400]}, {"axis": "0.19 0.90 -0.38", "force_constant_eV/Å²": 4.23, "own_wavenumber_cm⁻¹": 1068, "quartiles_cm⁻¹": [1110, 1110, 1110]}], "harmonic_zero_point_energy_saved_by_D_meV": 72}], "bonds_by_method_Å": {"mean from H#1 to Hf#2 and Hf#3": {"r²SCAN": 1.95, "HSE06": 1.954, "PBEsol": 1.966, "RPBE": 1.955}}, "host_crystal": {"primitive_cell_Å": ["0.0000 5.0301 0.0000", "0.0000 0.0000 5.0588", "5.2461 0.0000 0.0000"], "supercell_matrices": {"96 sites": [[0, 0, 2], [1, 2, 0], [-2, 0, 1]]}}, "run_times": ["r²SCAN relaxation, force constants and local modes, in VASP, in the small cell (97 atoms): 5,059 s on 32 vCPUs (Intel Xeon).", "another method's or cell's relaxation and displacements, in VASP, with no result as it passed its time limit: 43,204 s on 32 vCPUs (AMD EPYC).", "HSE06 relaxation and displacements, in VASP, in the small cell (97 atoms): 24,367 s on 60 vCPUs (Intel Xeon).", "PBEsol relaxation and displacements, in VASP, in the small cell (97 atoms): 2,022 s on 32 vCPUs (AMD EPYC).", "RPBE relaxation and displacements, in VASP, in the small cell (97 atoms): 3,671 s on 32 vCPUs (Intel Xeon).", "r²SCAN single point at another spin, in VASP, in the small cell (97 atoms): 378 s on 32 vCPUs (Intel Xeon)."]}